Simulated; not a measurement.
{"series": "Adsorption of light diatomic gases on bare monoclinic HfO₂(001)", "what_changes": "the molecule", "about": "These values are gathered from the members' own records, and the series may have further members that aren't given here. A pair of members is compared in the methods that have both. The methods disagree on it if two put it in opposite orders, each by more than any stated margin, and it's otherwise too close to tell if one is within that margin. Signs are counted likewise. A percentage is null where the mean size is within the margin. Agreement between methods doesn't show that they're right.", "quantities": [{"quantity": "adsorption energy, in eV", "methods_and_checks": ["Plane-wave PAW DFT, with one adsorbate in a periodic slab's cell. A learned potential proposed the poses, r²SCAN+rVV10 relaxed the best, and the other functionals took its lowest structure, which they relaxed again on metals and left as it was elsewhere, so another form may be lower in them. Each value is for the lowest structure found in which the adsorbate stays whole, counted from the clean slab and the free adsorbate, and is negative for binding. A member that reacted in every start, or in effect in its lowest structure, is missing. Reactions weren't searched for and no barrier was calculated, so a member with no remark on a lower product may be only metastable too. Members can also differ in their cell, as each one's coverage shows, and unlike surfaces in their slab's thickness and in how fully they're ended."], "members": [{"member": "H2", "note": "0.9 per nm²; H partly bonded to the surface's Hf at 2.43 Å; counted from a metastable form of the clean slab", "r²SCAN+rVV10": -0.27, "rev-vdW-DF2": -0.17, "RPBE-D3": -0.15, "HSE06-D3": -0.26, "ωB97M-V": -0.27}, {"member": "N2", "note": "0.9 per nm²; N bonded to the surface's Hf at 2.53 Å; counted from a metastable form of the clean slab", "r²SCAN+rVV10": -0.43, "rev-vdW-DF2": -0.32, "RPBE-D3": -0.21, "HSE06-D3": -0.36, "ωB97M-V": -0.38}, {"member": "CO", "note": "0.9 per nm²; O bonded to the surface's Hf at 2.10 Å, with 1 Hf–O bond of the slab opened; counted from a metastable form of the clean slab", "r²SCAN+rVV10": -1.43, "rev-vdW-DF2": -1.13, "RPBE-D3": -0.71, "HSE06-D3": -1.46, "ωB97M-V": -1.12}, {"member": "NO", "note": "0.9 per nm²; O bonded to the surface's Hf at 2.15 Å, with 1 Hf–O bond of the slab opened; counted from a metastable form of the clean slab; its class is unchecked against measurements", "r²SCAN+rVV10": -1.21, "rev-vdW-DF2": -0.95, "RPBE-D3": -0.47, "HSE06-D3": -1.09, "ωB97M-V": -0.85}, {"member": "O2", "note": "0.9 per nm²; O bonded to the surface's Hf at 2.15 Å; counted from a metastable form of the clean slab; its class is unchecked against measurements", "r²SCAN+rVV10": -0.32, "rev-vdW-DF2": -0.3, "RPBE-D3": 0.24, "HSE06-D3": -0.19, "ωB97M-V": -0.41}], "agreement": {"margin": 0.05, "all methods": {"on_each_member's_sign": {"agree": 4, "disagree": 1}, "on_each_pair's_order": {"agree": 8, "disagree": 1, "too_close_to_tell": 1}}, "rev-vdW-DF2 against r²SCAN+rVV10": {"on_each_member's_sign": {"agree": 5, "disagree": 0}, "on_each_pair's_order": {"agree": 8, "disagree": 0, "too_close_to_tell": 2}, "mean_difference": 0.158, "mean_absolute_difference_as_percent_of_the_mean_size": 21.6, "mean_absolute_difference_in_changes_between_members_as_percent_of_their_mean_size": 22.4}, "RPBE-D3 against r²SCAN+rVV10": {"on_each_member's_sign": {"agree": 4, "disagree": 1}, "on_each_pair's_order": {"agree": 9, "disagree": 0, "too_close_to_tell": 1}, "mean_difference": 0.472, "mean_absolute_difference_as_percent_of_the_mean_size": 64.5, "mean_absolute_difference_in_changes_between_members_as_percent_of_their_mean_size": 54.2}, "HSE06-D3 against r²SCAN+rVV10": {"on_each_member's_sign": {"agree": 5, "disagree": 0}, "on_each_pair's_order": {"agree": 9, "disagree": 0, "too_close_to_tell": 1}, "mean_difference": 0.06, "mean_absolute_difference_as_percent_of_the_mean_size": 9.8, "mean_absolute_difference_in_changes_between_members_as_percent_of_their_mean_size": 13.4}, "ωB97M-V against r²SCAN+rVV10": {"on_each_member's_sign": {"agree": 5, "disagree": 0}, "on_each_pair's_order": {"agree": 8, "disagree": 0, "too_close_to_tell": 2}, "mean_difference": 0.126, "mean_absolute_difference_as_percent_of_the_mean_size": 22.1, "mean_absolute_difference_in_changes_between_members_as_percent_of_their_mean_size": 37.7}}}]}